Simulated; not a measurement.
{"material": "amorphous Si₇₄Y₂₆ oxide", "family": "silicate, aluminate and oxynitride glasses", "design": {"Al": 0, "Mg": 0, "Sr": 0, "La": 0, "Y": 26, "Sc": 0, "Ta": 0, "Ti": 0, "nitrogen": 0}, "nominal_atomic_percent": {"Si": 25.78, "Y": 9.06, "O": 65.16}, "method": "One small cell of this glass, which a learned potential quenched from the melt. r²SCAN in the DFT code relaxed the atoms without spin, in a cell whose volume the potential had set, and HSE06 was run on the result. A gap lies between a cell's highest filled and lowest empty levels at Γ, so tail and defect states count. The formation energy is from the elements' crystals and O₂ and N₂ molecules, with no correction. The quench is many orders of magnitude faster than any real melt's, and the glass has no hydrogen or pores, so a deposited film may be denser or lighter. This composition may crystallise or unmix when it is really melted.", "check_against_measurements": "None of these values has been checked against measurements.", "atoms_in_the_cell": {"O": 54, "Si": 21, "Y": 8}, "shows_crystalline_order": false, "formation_energy_ev_per_atom": -3.139, "r2scan_gap_ev": 4.913, "hse06_gap_ev": 5.983, "relaxation": {"converged": true, "steps": 10, "energy_change_ev": -0.149, "largest_force_left_ev_per_angstrom": 0.051}, "structure_from_the_learned_potential": {"cubic_cell_side_angstrom": 10.646, "positions_angstrom": {"O": [[2.344, 0.086, 2.82], [7.648, 9.195, 3.077], [6.688, 10.528, 9.095], [4.236, 2.156, 1.732], [9.447, 5.29, 9.581], [5.112, 8.364, 3.857], [8.264, 8.864, 7.87], [0.635, 4.5, 0.659], [5.44, 7.044, 9.869], [10.189, 2.838, 9.445], [4.664, 0.507, 10.422], [4.715, 2.97, 4.223], [10.144, 3.12, 6.879], [3.443, 7.11, 7.861], [7.767, 6.324, 7.343], [8.228, 8.207, 5.494], [2.168, 1.217, 0.357], [1.641, 0.741, 7.909], [9.769, 2.621, 4.35], [6.725, 2.234, 10.47], [8.564, 0.868, 2.868], [0.258, 1.539, 2.092], [4.865, 5.953, 4.538], [7.891, 3.603, 8.184], [6.539, 3.199, 2.253], [0.743, 9.682, 1.192], [8.717, 3.657, 0.873], [9.694, 7.695, 3.223], [0.067, 0.061, 4.198], [5.835, 8.193, 6.929], [3.444, 2.225, 6.962], [3.691, 2.93, 9.824], [9.117, 10.028, 10.019], [1.523, 7.08, 1.569], [2.022, 5.033, 2.846], [5.5, 6.617, 1.849], [1.887, 8.674, 4.543], [6.412, 4.864, 0.128], [5.682, 4.642, 7.203], [6.924, 10.513, 1.074], [5.956, 0.84, 3.303], [2.401, 0.504, 5.31], [7.248, 6.669, 3.674], [3.802, 9.989, 7.128], [10.431, 5.12, 5.016], [8.039, 4.197, 5.727], [8.765, 1.047, 7.957], [2.5, 6.176, 5.679], [7.779, 7.271, 0.464], [2.736, 8.697, 10.328], [0.058, 7.867, 10.377], [3.031, 5.379, 0.217], [2.551, 4.719, 7.818], [0.729, 6.817, 7.566]], "Si": [[9.922, 4.132, 10.533], [3.71, 1.771, 0.278], [7.293, 4.695, 7.095], [6.289, 0.681, 10.457], [10.0, 1.331, 3.44], [9.187, 2.617, 8.113], [6.357, 6.539, 0.473], [5.616, 6.881, 3.459], [7.378, 7.888, 6.828], [9.63, 3.829, 5.436], [7.109, 3.519, 0.787], [1.394, 0.495, 1.586], [2.173, 6.238, 7.282], [1.882, 5.417, 1.308], [5.319, 2.33, 2.932], [1.423, 8.306, 0.457], [8.257, 7.886, 3.911], [7.197, 0.063, 2.684], [1.66, 10.24, 4.235], [8.29, 10.316, 8.709], [2.878, 0.68, 6.851]], "Y": [[4.019, 4.241, 5.673], [3.954, 8.104, 5.623], [4.363, 5.131, 9.259], [9.147, 8.794, 1.11], [0.978, 6.571, 3.981], [9.658, 7.119, 8.713], [1.838, 2.718, 8.574], [4.386, 8.839, 8.962]]}}, "structure_relaxed_by_dft": {"cubic_cell_side_angstrom": 10.646, "positions_angstrom": {"O": [[2.322, 0.133, 2.924], [7.675, 9.204, 3.091], [6.689, 10.534, 9.101], [4.291, 2.224, 1.728], [9.415, 5.321, 9.557], [5.141, 8.36, 3.822], [8.255, 8.884, 7.866], [0.666, 4.52, 0.569], [5.472, 7.038, 9.868], [10.161, 2.863, 9.412], [4.682, 0.507, 10.44], [4.74, 2.947, 4.252], [10.107, 3.085, 6.837], [3.47, 7.092, 7.872], [7.786, 6.339, 7.326], [8.231, 8.212, 5.491], [2.224, 1.199, 0.433], [1.738, 0.716, 8.093], [9.731, 2.606, 4.303], [6.76, 2.208, 10.541], [8.526, 0.894, 2.767], [0.244, 1.526, 2.064], [4.852, 5.955, 4.52], [7.881, 3.62, 8.157], [6.585, 3.239, 2.304], [0.799, 9.668, 1.221], [8.746, 3.684, 0.874], [9.7, 7.683, 3.222], [10.621, 0.012, 4.129], [5.832, 8.193, 6.923], [3.346, 2.248, 6.909], [3.704, 2.906, 9.812], [9.128, 10.049, 10.003], [1.565, 7.077, 1.573], [1.966, 4.997, 2.835], [5.5, 6.586, 1.842], [1.877, 8.671, 4.54], [6.444, 4.855, 0.135], [5.684, 4.682, 7.197], [6.912, 10.446, 1.067], [5.947, 0.84, 3.291], [2.144, 0.511, 5.444], [7.255, 6.665, 3.671], [3.801, 10.012, 7.083], [10.426, 5.089, 5.032], [8.012, 4.209, 5.694], [8.74, 1.055, 7.952], [2.504, 6.186, 5.675], [7.79, 7.287, 0.492], [2.73, 8.664, 10.286], [0.051, 7.852, 10.408], [3.08, 5.38, 0.242], [2.593, 4.724, 7.811], [0.763, 6.8, 7.588]], "Si": [[9.916, 4.168, 10.495], [3.74, 1.778, 0.299], [7.289, 4.718, 7.067], [6.302, 0.662, 10.474], [9.955, 1.313, 3.388], [9.165, 2.625, 8.09], [6.373, 6.536, 0.479], [5.632, 6.867, 3.446], [7.371, 7.898, 6.825], [9.594, 3.808, 5.4], [7.14, 3.525, 0.82], [1.419, 0.488, 1.641], [2.202, 6.233, 7.281], [1.898, 5.417, 1.299], [5.359, 2.353, 2.953], [1.441, 8.296, 0.46], [8.266, 7.879, 3.912], [7.171, 0.037, 2.672], [1.574, 10.233, 4.289], [8.286, 10.324, 8.71], [2.835, 0.679, 6.898]], "Y": [[4.021, 4.238, 5.686], [3.97, 8.101, 5.556], [4.381, 5.136, 9.269], [9.153, 8.808, 1.122], [0.965, 6.548, 3.981], [9.695, 7.148, 8.693], [1.842, 2.732, 8.586], [4.366, 8.823, 8.912]]}}, "run_times": ["a learned potential's quench at 7 K/ps in LAMMPS, 4 melts to a run, 4 runs (399 atoms): 3,291 to 5,253 s each on 4 vCPUs (AMD EPYC).", "a learned potential's quench of 6 small cells in LAMMPS (83 atoms): 158 s on 4 vCPUs (Intel Xeon).", "r²SCAN relaxation, 6 runs (78 to 83 atoms): 23 to 38 s each on 16 vCPUs (AMD EPYC).", "r²SCAN single point, 6 runs (78 to 83 atoms): 5 to 8 s each on 16 vCPUs (AMD EPYC).", "HSE06 single point, 6 runs (78 to 83 atoms): 11 to 18 s each on 16 vCPUs (AMD EPYC)."]}